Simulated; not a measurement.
{"title": "Ordered monolayers of R–SO₃H (R = dodecyl) on bare α-Al₂O₃(0001)", "method": "Plane-wave PAW DFT in VASP 6.6.1, at 0 K with no vibrations. rev-vdW-DF2 relaxed the structures, and r²SCAN+rVV10, optB88-vdW and BEEF-vdW are single points on those. The three vdW-DFs use VASP's recommended PAW datasets at 500 eV, and r²SCAN+rVV10 harder ones at 600 eV. The single points have real-space projectors, a dipole correction and on a metal a finer mesh of k-points than the relaxations. Smearing is Gaussian, of 0.15 eV on a metal and otherwise 0.03, and energies are extrapolated to none. At each density, rigid molecules with extended chains were packed from random starts, the learned potential PET-MAD-S with D3 relaxed and varied the best of those, and DFT relaxed the lowest few. The free molecule is the lowest of up to four conformers, with its chain extended. A second search on the potential began from the lowest arrangements of the heads and their protons that it had found with ethyl tails.", "known_errors": "This kind of calculation missed our marks against measured monolayers, each of which was compared at its measured density, or else at the one with the lowest energy per molecule. For 33 layers the change of work function was off by 0.5 to 0.6 eV (69 to 87%, by the functional), mostly too negative, which is about as poor as guessing one value. Only 8 of those were measured from a clean face, and there rev-vdW-DF2 was off by 0.4 eV (56%). The tilts of 22 were off by 23° (109%), mostly too large. The thicknesses of 13 were off by 18%, and the densities of 18 by 19%, both mostly too small. The energies are unchecked. A second, harder search of 55 random layers found a packing over 0.1 eV lower for 3 of them, by up to 0.3 eV (16%). It moved their changes of work function, which depend strongly on the packing, by about 0.14 eV (12%) on average, and by up to 1.6 eV. Finer k-points moved 16 layers' energies by at most 0.02 eV (0.3% on average). The layer is a perfect crystal with at most three molecules in its cell, on a flat face. So small a cell can space the heads unevenly, which overstates a layer's crowding. A real layer has disordered chains, domains and pinholes, and may rebuild the face, as thiolates do on Cu, Ag and Au by binding adatoms. The search started from the stated form of the head, with acidic protons free to move, so another form may be lower. No barrier to forming the layer, or to its falling apart, was calculated. The energies leave out the entropy that a gas loses on binding, and any solvent, so they don't by themselves say which density forms. ", "face": {"name": "bare α-Al₂O₃(0001)", "made": "The slab was cut from the bulk crystal, with 4 Al–O₃–Al layers, of which the lowest is held. Its back is bare and relaxed. It keeps the lattice constants of r²SCAN+rVV10, and was relaxed again in each layer's own cell."}, "molecule": {"formula": "C₁₂H₂₆O₃S", "smiles": "OS(=O)(=O)CCCCCCCCCCCC", "R": "dodecyl"}, "equation": "R–SO₃H → RSO₃* + H*", "notation": "* marks what is on the face, and a negative energy is downhill from the clean face and the gas. The H* is on one of the face's anions. A tilt is from the face's normal, and the thickness runs from the clean face's highest atom to each molecule's highest, both other than H, and is averaged over the cell's molecules. The change of work function is that of the vacuum level over the face, against that under the slab. It leaves out band bending.", "layers": [{"molecules_per_nm²": 5.11, "area_per_molecule_Å²": 19.6, "molecules_in_the_cell": 1, "k_points": "4×4", "energy_of_the_equation_per_molecule_eV": {"rev-vdW-DF2": -3.26, "r²SCAN+rVV10": -3.52, "optB88-vdW": -3.88, "BEEF-vdW": -2.49}, "energy_per_area_in_rev-vdW-DF2_eV_per_nm²": -16.7, "change_of_work_function_eV": {"rev-vdW-DF2": -2.04, "r²SCAN+rVV10": -2.0, "optB88-vdW": -2.05, "BEEF-vdW": -1.96}, "tilt_of_each_tail_degrees": [32], "thickness_Å": 15.9, "gauche_bonds_within_the_cell's_tails": 0, "each_molecule's_bonds_to_the_face_Å": ["O–Al 1.95, O–Al 2.03"], "packings_relaxed_with_the_potential": 223, "DFT's_other_packings_above_it_eV_per_molecule": [0.02, 0.1]}, {"molecules_per_nm²": 3.41, "area_per_molecule_Å²": 29.3, "molecules_in_the_cell": 2, "k_points": "2×4", "energy_of_the_equation_per_molecule_eV": {"rev-vdW-DF2": -3.82, "r²SCAN+rVV10": -3.96, "optB88-vdW": -4.39, "BEEF-vdW": -3.56}, "energy_per_area_in_rev-vdW-DF2_eV_per_nm²": -13.0, "change_of_work_function_eV": {"rev-vdW-DF2": -0.14, "r²SCAN+rVV10": -0.06, "optB88-vdW": -0.13, "BEEF-vdW": -0.07}, "tilt_of_each_tail_degrees": [52, 51], "thickness_Å": 12.7, "gauche_bonds_within_the_cell's_tails": 0, "each_molecule's_bonds_to_the_face_Å": ["O–Al 1.85, O–Al 1.85", "O–Al 1.81"], "packings_relaxed_with_the_potential": 480, "DFT's_other_packings_above_it_eV_per_molecule": [0.06, 0.1]}, {"molecules_per_nm²": 2.56, "area_per_molecule_Å²": 39.1, "molecules_in_the_cell": 1, "k_points": "2×4", "energy_of_the_equation_per_molecule_eV": {"rev-vdW-DF2": -3.72, "r²SCAN+rVV10": -3.83, "optB88-vdW": -4.29, "BEEF-vdW": -3.47}, "energy_per_area_in_rev-vdW-DF2_eV_per_nm²": -9.5, "change_of_work_function_eV": {"rev-vdW-DF2": -0.28, "r²SCAN+rVV10": -0.24, "optB88-vdW": -0.28, "BEEF-vdW": -0.24}, "tilt_of_each_tail_degrees": [63], "thickness_Å": 10.2, "gauche_bonds_within_the_cell's_tails": 0, "each_molecule's_bonds_to_the_face_Å": ["O–Al 1.87, O–Al 1.88"], "packings_relaxed_with_the_potential": 236, "DFT's_other_packings_above_it_eV_per_molecule": [0.11, 0.13, 0.19]}], "between_the_densities": {"molecules_per_nm²_with_the_lowest_energy_per_molecule": {"rev-vdW-DF2": 3.41, "r²SCAN+rVV10": 3.41, "optB88-vdW": 3.41, "BEEF-vdW": 3.41}, "one_density_is_within_0.05_eV_of_the_lowest_in_every_method": true, "energy_of_each_added_molecule_eV": {"from 2.56 to 3.41 per nm²": {"rev-vdW-DF2": -4.1, "r²SCAN+rVV10": -4.4, "optB88-vdW": -4.7, "BEEF-vdW": -3.9}, "from 3.41 to 5.11 per nm²": {"rev-vdW-DF2": -2.2, "r²SCAN+rVV10": -2.6, "optB88-vdW": -2.8, "BEEF-vdW": -0.4}}, "note": "An added molecule's energy is a small difference between two layers, which magnifies their errors several times."}, "structure_of_one_layer": {"molecules_per_nm²": 5.11, "cell_Å": [[4.491, -1.556, 0.0], [-0.898, 4.668, 0.0], [0.0, 0.0, 42.0]], "atoms_Å": ["Al 0.00 0.00 1.00 held", "O 2.92 -0.97 1.14 held", "O 3.87 1.45 1.14 held", "O 1.30 1.07 1.14 held", "Al 0.90 2.59 2.00 held", "Al 2.69 0.52 2.30", "O 0.61 4.04 3.29", "O -0.22 1.63 3.30", "O 2.30 2.11 3.30", "Al 0.01 0.00 4.18", "Al 0.89 2.59 4.64", "O -0.62 3.25 5.51", "O 1.11 0.94 5.50", "O 2.17 3.61 5.50", "Al 2.72 0.55 6.42", "Al -0.10 0.00 6.79", "O 2.36 1.95 7.64", "O 1.44 -0.52 7.79", "O 4.08 0.01 7.61", "Al 0.88 2.44 8.46", "O 0.63 1.22 9.97", "S -0.42 0.30 10.52", "O 0.06 -1.07 10.60", "O -1.74 0.43 9.86", "C -0.68 0.91 12.18", "C -1.81 0.18 12.90", "C -2.04 0.77 14.29", "C -3.22 0.14 15.03", "C -3.44 0.73 16.42", "C -4.61 0.12 17.18", "C -4.81 0.72 18.57", "C -5.97 0.12 19.35", "C -6.13 0.73 20.74", "C -7.28 0.14 21.55", "C -7.41 0.76 22.94", "C -8.52 0.15 23.79", "H 0.29 0.80 12.68", "H -0.90 1.98 12.04", "H -1.56 -0.89 12.97", "H -2.72 0.26 12.29", "H -2.21 1.86 14.21", "H -1.12 0.66 14.90", "H -4.13 0.26 14.42", "H -3.05 -0.95 15.11", "H -3.59 1.82 16.33", "H -2.51 0.60 17.02", "H -4.46 -0.97 17.27", "H -5.54 0.25 16.58", "H -4.96 1.82 18.48", "H -3.87 0.60 19.15", "H -6.91 0.25 18.77", "H -5.82 -0.97 19.45", "H -6.29 1.82 20.64", "H -5.19 0.62 21.30", "H -8.23 0.25 21.00", "H -7.12 -0.96 21.66", "H -6.45 0.67 23.47", "H -7.60 1.85 22.83", "H -8.34 -0.92 23.97", "H -8.60 0.64 24.77", "H -9.50 0.24 23.29", "H 1.72 0.09 8.52"]}, "run_times": ["rev-vdW-DF2 relaxation of a molecule in VASP, with the learned potential PET-MAD-S choosing the steps, 3 runs (42 atoms): 428 to 532 s each on 32 vCPUs (AMD EPYC, Intel Xeon).", "single points of a molecule in VASP, in rev-vdW-DF2, optB88-vdW, BEEF-vdW (42 atoms): 502 s on 32 vCPUs (AMD EPYC).", "single points of a molecule in VASP, in r²SCAN+rVV10 (42 atoms): 347 s on 32 vCPUs (AMD EPYC).", "search over packings with the learned potential PET-MAD-S and D3, 12 runs (32 to 82 atoms): 151 to 595 s each on 16 vCPUs (AMD EPYC, Intel Xeon).", "rev-vdW-DF2 relaxation in VASP, with the learned potential PET-MAD-S choosing the steps, 12 runs (60 to 144 atoms): 451 to 1,601 s each on 32 vCPUs (AMD EPYC, Intel Xeon).", "rev-vdW-DF2 relaxation in VASP, with the learned potential PET-MAD-S choosing the steps, 4 runs (20 to 40 atoms): 443 to 980 s each on 16 vCPUs (AMD EPYC).", "single points in VASP, in rev-vdW-DF2, optB88-vdW, BEEF-vdW, 4 runs (60 to 144 atoms): 605 to 1,776 s each on 32 vCPUs (AMD EPYC).", "single points in VASP, in r²SCAN+rVV10, 6 runs (20 to 144 atoms): 370 to 1,255 s each on 32 vCPUs (AMD EPYC, Intel Xeon).", "single points in VASP, in rev-vdW-DF2, with spin, 3 runs (62 to 144 atoms): 432 to 1,030 s each on 32 vCPUs (AMD EPYC).", "single points in VASP, in rev-vdW-DF2, optB88-vdW, BEEF-vdW, 2 runs (20 to 40 atoms): 427 to 728 s each on 16 vCPUs (AMD EPYC).", "search over packings with the learned potential PET-MAD-S and D3, 6 runs (84 to 144 atoms): 576 to 2,076 s each on 32 vCPUs (AMD EPYC, Intel Xeon)."]}